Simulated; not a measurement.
{"formula": "Zr2TiRh5", "space_group": "Pbam", "property": "Bader charges", "method": {"name": "r²SCAN, with Bader's analysis of the density", "program": "our DFT code", "known_error": "In our tests on over 100 crystals, our DFT code's and VASP's mean charges of an element differed by 0.01 e in the median, and by about 0.3 e at most, in perchlorates, where our DFT code's match a calculation with all the electrons."}, "notes": ["Sites are numbered by element in the order of the structure's list, and are given only where an element's atoms differ by 0.05 e or more.", "A Bader charge is not an oxidation state: in a salt it's usually smaller, and in an alloy it also counts how the atoms share the space.", "Our own script averages the atoms' charges, and gives any maximum of the density on a bond between two like atoms of a non-metal or metalloid to those atoms.", "Electrons between the atoms, as in an electride, count as an atom's unless the density has a maximum there."], "values": {"mean_charges_e": {"Zr": 1.7, "Ti": 1.52, "Rh": -0.98}, "charges_of_unlike_sites_e": {"Rh1": -0.98, "Rh2": -1.08, "Rh3": -0.89}, "mean_basin_volumes_Å3": {"Zr": 12.2, "Ti": 9.3, "Rh": 18.3}}, "structure": {"cell": {"a": 5.554, "b": 10.811, "c": 4.175}, "sites": [["Zr", "4g", 0.1621, 0.3557, 0], ["Ti", "2b", 0, 0, 0.5], ["Rh", "2d", 0, 0.5, 0.5], ["Rh", "4g", 0.1789, 0.1034, 0], ["Rh", "4h", 0.0905, 0.7607, 0.5]], "relaxed_in": "r²SCAN", "starting_structure": "a guess, made by putting other elements into another crystal's structure, and relaxing or resizing it with learned potentials"}, "ground_state": {"method": "r²SCAN", "program": "our DFT code", "energy_above_hull_meV_per_atom": 0, "magnetic_order": "none"}, "run_times": {"this_property": ["Our DFT code, r²SCAN single point with Bader charges (16 atoms, 378 k-points): 12 s on 16 vCPUs (AMD EPYC)."]}}